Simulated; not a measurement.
{"formula": "CeOBr2", "space_group": "P2_1/m", "property": "effective masses", "method": {"name": "r²SCAN+rVV10 without spin–orbit coupling or phonons, as the bare bands' conductivity masses, averaged over each edge's carriers at 300 K", "program": "The DFT code and BoltzTraP2 26.3.1"}, "notes": ["The layers lie in the ab plane.", "A carrier's mass is the harmonic mean over directions.", "The distance to the next band is the least at one k-point, among the states within 0.1 eV of the edge.", "A density-of-states mass gives the effective density of states at 300 K, and can lie under the conductivity mass where a band isn't parabolic.", "Values are capped at 50 mₑ. A heavier mass is only rough, and the interpolation's noise can make it far too light.", "Coordinates of k are in the reciprocal axes of the conventional cell.", "The remaining notes are on the crystal's structure and ground state.", "The gap of a halide in r²SCAN+rVV10 is typically 25 to 35% too narrow, by our tests."], "caution": "Some of these results are doubtful; see the notes after them.", "structure": {"cell": {"a": 6.763, "b": 3.8, "c": 8.536, "beta": 115.84}, "sites": [["Ce", "2e", 0.1309, 0.25, 0.3927], ["O", "2e", 0.8571, 0.25, 0.4728], ["Br", "2e", 0.1578, 0.25, 0.8759], ["Br", "2e", 0.5819, 0.25, 0.7026]], "relaxed_in": "r²SCAN+rVV10", "starting_structure": "a guess, made by putting other elements into another crystal's structure, and relaxing or resizing it with learned potentials"}, "values": {"electron_mass_mₑ": 29, "electron_masses_by_direction_mₑ": {"along b": 14, "at 3° from [10−1]": 43, "at 11° from [101]": "over 50"}, "electron_mass_within_layers_mₑ": 23, "electron_density_of_states_mass_mₑ": 26, "effective_density_of_conduction_states_at_300_K_per_cm3": 3.4e+21, "conduction_bottom_at": "near k = (0.5, 0.37, −0.5)", "distance_to_the_next_conduction_band_eV": 0.0, "hole_mass_mₑ": 2.9, "hole_masses_by_direction_mₑ": {"at 14° from a": 1.6, "at 14° from the normal to the ab plane": 3.9, "along b": 6.4}, "hole_mass_within_layers_mₑ": 2.7, "hole_density_of_states_mass_mₑ": 8.7, "effective_density_of_valence_states_at_300_K_per_cm3": 6.4e+20, "valence_top_at": "zone-boundary point k = (0.5, 0, −0.5)", "distance_to_the_next_valence_band_eV": 0.0}, "ground_state": {"method": "r²SCAN+rVV10", "program": "dft", "energy_above_hull_meV_per_atom": 0, "magnetic_order": "none"}, "notes_on_the_results": {"notes": ["Electrons, whose edge lies at a point near k = (0.5, 0.37, −0.5): 14.4 mₑ along b, 43.1 at 3° from [10−1] and 110 at 11° from [101], with a harmonic mean of 29.4. Within the layers the mass runs from 14.4 mₑ along b to 52 along a, with a harmonic mean of 22.6, or 22.4 with the heavier counted as 50. Their density-of-states mass, with all bands and valleys, is 26.2 mₑ. At the edge's own wavevector, the next band lies 0.07 eV higher. Among the states within 0.1 eV of the edge, that vertical distance falls to zero.", "With spin–orbit coupling the valence top is at Γ, so the holes' masses may differ from these.", "The conduction band may be cerium's 4f, which r²SCAN misplaces.", "The remaining notes are on the crystal's structure and ground state.", "The crystal's relaxation moved far from the starting structure."], "on_the_method": {"known_error": "We have no test on bands as narrow as its electrons', whose masses depend strongly on the functional, and whose real carriers often hop as small polarons."}}, "run_times": {"this_property": ["r²SCAN+rVV10 single point with band energies, 2 runs (8 atoms, 50 k-points): 4 s (bands at 1 k-point) and 9 s (bands at 80 k-points) on 4 vCPUs (AMD EPYC).", "r²SCAN+rVV10 single point with band energies, 4 runs (8 atoms, 50 k-points): from 9 s (bands at 294 k-points) to 12 s (bands at 320 k-points) on 16 vCPUs, summing to 41 s.", "BoltzTraP2, band interpolation and Boltzmann transport (8 atoms, 18 bands, 602 irreducible k-points): 13 s on 4 vCPUs (Intel Xeon).", "Together these used 13 vCPU-minutes."]}}